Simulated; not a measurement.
{"property": "cleavage with guests", "host": "MoSi2", "host_structure": "C11b", "plane": "(0 0 1)", "guest": "Al on Si sites", "coverage": "2.44 per nm², which is 1 in 4 of the plane's own cells", "series": ["The cleavage of C11b MoSi2 on (0 0 1), with guests on Si sites, 1 in 4 cells", "The cleavage of C11b MoSi2 on (0 0 1), with Al on Si sites"], "definition": "The guests lie in an ordered sheet at the cut. The work of separation is the energy to part the crystal at a cut, per unit area, and so is the sum of the two new faces' energies. The rigid one moves the two sides apart with no atom relaxed, and the traction is its slope with the opening. The relaxed work's change for each guest is the guest's energy on the new face less that in the crystal, which is the segregation energy in Rice and Wang's theory of embrittlement. A negative one weakens the crystal. The number of guests is fixed, as in a fast fracture, and every cell is neutral. The relaxed work takes them from their lowest form in the crystal to their lowest on a face, and the rigid one parts the crystal as it has relaxed around them. The rigid values are those of one cut. The cut one layer further along, or one that leaves the guests on the other half, can be weaker. Other defects of the same atoms in the crystal, such as an interstitial guest beside a vacancy, weren't searched, and may be lower. The z axis is the plane's normal, so a slab's upper face is (0 0 1).", "method": "r²SCAN in VASP 6.6.1 (a patched build), on 36 sites that are 11.7 Å thick, in a cell of 6.40 × 6.40 Å, with about 12.5 Å of vacuum once they're apart. The learned potential PET-MAD ranked the plane's cuts, of which r²SCAN's lowest was taken, and searched the clean faces for a reconstruction in this cell. It then relaxed the guest from the faces' outermost Si sites, and from each sort of Si site in the crystal, in 22 relaxations. r²SCAN relaxed the lowest forms, and every value and structure here is DFT's. In the crystal the plane's lattice and the cell's lean were held, and its height relaxed on the coarser mesh, so the traction at no opening isn't quite zero. The guest was given no moment of its own in its relaxations. In the guest's relaxations, the host's own atoms were given moments only on a face whose clean form has some. Proposed forms in which a layer peels off were left out, since in a metastable crystal they begin another phase. So were clean faces on which the search's heat or hard shakes had put an atom on another element's site, or sunk one metal below another, which takes diffusion. The slab's middle, with 12 of its atoms, was held as in the crystal. The rest was relaxed on 16 k-points, and the energy is on 49 k-points, with Methfessel–Paxton smearing of 0.2 eV and, where its faces differ, a dipole correction. A relaxation had that only if the slab has a gap and its two vacuum levels differ by over 1 eV. The closed cell has the same points in the plane, and its cut was opened by lengthening its third vector, with fewer points along that as it opens, which can move the curve's tail by up to 3% of the work. All values are from plane waves to 600 eV and the PAW datasets Mo_sv_GW, Si and Al. Stresses were corrected for the basis's Pulay stress. Moments, parallel on each face, were tried on any d elements among the atoms that lose bonds. A magnetic state is given if it's over 4 meV lower, so where moments are just setting in, a traction can be too high by a few per cent of the peak. PBEsol, RPBE and r²SCAN+rVV10 repeated the key energies, and the traction at r²SCAN's peak, as single points on its structures, strained to their own lattices, but for r²SCAN+rVV10, which is on r²SCAN's. The other functionals had the starting moments of r²SCAN's magnetic states, and tried no others. Bader's charges are from critic2. Neighbours are listed out to 3.14 Å, or to 1.22 times the nearest one's distance if that is more, and gaps are those on the k-mesh. There is no spin–orbit coupling, zero-point motion or temperature.", "known_errors": "Values of this sort haven't been checked against measurements. In a few tests, a finer k-mesh, a thicker slab or single points in a second code, our DFT code, moved a guest's change in the relaxed work by about 0.01 eV, or under 1% of its cell's work. A harder search of 9 random cases moved none by over 0.01 eV. Those forms are included, but a face, or a guest on a site, may have a lower one too. The changes in the rigid work and the traction depend far more on the guest's form, and on how it lies to the cut: with N in AlN, two equally low forms give the first as 0.0 and −1.0 eV. ", "change_in_the_relaxed_work_eV_per_guest": {"r2SCAN": -0.16, "PBEsol": -0.28, "RPBE": -0.14, "r2SCAN+rVV10": -0.2}, "agreement_on_that_change": "The methods agree on the sign. They span 0.14 eV, or 72% of their mean size.", "change_in_the_relaxed_work_percent": {"r2SCAN": -1.3, "PBEsol": -2.1, "RPBE": -1.3, "r2SCAN+rVV10": -1.4}, "change_in_the_rigid_work_eV_per_guest": {"r2SCAN": -0.09, "PBEsol": -0.23, "RPBE": -0.1, "r2SCAN+rVV10": -0.13}, "change_in_the_peak_traction_percent": {"r2SCAN": -4.6, "PBEsol": -5.4, "RPBE": -5.1, "r2SCAN+rVV10": -4.5}, "agreement_on_the_traction's_change": "The methods agree on the sign. They span 0.9 percentage points, or 18% of their mean size.", "relaxed_work_of_separation_J_per_m2": {"with_guests": {"r2SCAN": 4.86, "PBEsol": 5.17, "RPBE": 4.29, "r2SCAN+rVV10": 5.4}, "clean": {"r2SCAN": 4.93, "PBEsol": 5.27, "RPBE": 4.35, "r2SCAN+rVV10": 5.48}}, "peak_traction_GPa": {"with_guests": {"r2SCAN": 33.7, "PBEsol": 33.9, "RPBE": 30.5, "r2SCAN+rVV10": 34.7}, "clean": {"r2SCAN": 35.4, "PBEsol": 35.8, "RPBE": 32.2, "r2SCAN+rVV10": 36.3}}, "cut": {"bonds_broken_in_the_cell": "8 Mo–Si of 2.62 Å, 16 Si–Si of 2.63 Å", "outermost_atoms": "4 Si on both faces", "gap_between_its_atomic_planes_ang": 1.33}, "perfect_crystal_r2SCAN": {"space_group": "I4/mmm (139)", "conventional_cell_to_which_the_indices_refer": {"a_ang": 3.202, "c_ang": 7.817}, "atoms": [{"element": "Si", "neighbours_ang": "1 Si at 2.575, 4 Mo at 2.605, 1 Mo at 2.621, 4 Si at 2.628", "bader_charge_e": -0.05}, {"element": "Mo", "neighbours_ang": "8 Si at 2.605, 2 Si at 2.621", "bader_charge_e": 0.09}]}, "guest_in_the_crystal_r2SCAN": {"distance_from_the_cut's_middle_ang": 0.64, "neighbours_ang": "1 Si at 2.593, 4 Si at 2.615, 1 Mo at 2.645, 4 Mo at 2.658", "bader_charge_e": 1.88, "expansion_along_the_normal_ang": 0.05, "starts_on_the_coarser_mesh": [{"start": "one of the search's", "ended": "as the one given"}], "structure": {"cell_ang": [[6.404, 0.0, 0.0], [0.0, 6.404, 0.0], [-1.601, -1.601, 11.78]], "atoms_ang": ["Si -0.004 -0.004 0.673", "Mo 1.601 -1.601 1.975", "Si -0.001 -0.001 3.262", "Si 1.600 -1.601 4.598", "Mo 3.201 -3.203 5.896", "Si 1.602 -1.601 7.183", "Si 3.202 -3.202 8.544", "Mo 4.823 -4.823 9.792", "Si -0.003 3.205 0.672", "Mo 1.601 1.601 1.965", "Si 0.000 3.203 3.262", "Si 1.600 1.600 4.599", "Mo 3.201 0.001 5.884", "Si 1.602 1.602 7.184", "Si 3.202 0.000 8.512", "Mo 4.823 -1.581 9.792", "Si 3.202 0.000 11.106", "Si 3.205 -0.003 0.672", "Mo 4.803 -1.601 2.001", "Si 3.203 0.000 3.262", "Si 4.803 -1.601 4.601", "Mo 6.405 -3.203 5.884", "Si 4.803 -1.601 7.183", "Si 6.404 -3.202 8.512", "Mo 7.985 -4.823 9.792", "Si 6.404 -3.202 11.106", "Si 3.205 3.205 0.673", "Mo 4.803 1.601 1.975", "Si 3.203 3.203 3.263", "Si 4.803 1.600 4.598", "Mo 6.405 0.001 5.883", "Si 4.803 1.602 7.183", "Si 6.404 0.000 8.514", "Mo 7.985 -1.581 9.792", "Si 6.404 0.000 11.115", "Al 3.202 -3.202 11.137"]}}, "guest_on_a_face_r2SCAN": {"face": "upper", "height_over_the_host's_outermost_atom_ang": 0.03, "neighbours_ang": "1 Si at 2.576, 4 Mo at 2.634", "bader_charge_e": 1.12, "work_function_eV": {"upper_face": 4.23, "lower_face": 4.61}, "starts_on_the_coarser_mesh": [{"start": "one of the search's", "ended": "as the one given"}], "structure": {"cell_ang": [[6.404, 0.0, 0.0], [0.0, 6.404, 0.0], [0.0, 0.0, 22.9]], "atoms_ang": ["Si 0.001 0.000 6.362", "Mo 1.602 -1.601 7.567", "Si 0.001 0.000 8.853", "Si 1.602 -1.601 10.159", "Mo 3.203 -3.203 11.446", "Si 1.602 -1.601 12.734", "Si 3.203 -3.203 14.068", "Mo 4.814 -4.814 15.323", "Si 0.001 3.202 6.364", "Mo 1.602 1.600 7.567", "Si 0.001 3.202 8.851", "Si 1.602 1.601 10.159", "Mo 3.203 0.000 11.446", "Si 1.602 1.601 12.734", "Si 3.203 0.000 14.032", "Mo 4.814 -1.591 15.323", "Si 3.203 0.000 16.479", "Si 3.203 0.000 6.364", "Mo 4.804 -1.601 7.567", "Si 3.203 0.000 8.851", "Si 4.804 -1.601 10.159", "Mo 6.405 -3.203 11.446", "Si 4.804 -1.601 12.734", "Si 6.405 -3.203 14.032", "Mo 7.996 -4.814 15.323", "Si 6.405 -3.203 16.479", "Si 3.203 3.202 6.364", "Mo 4.804 1.600 7.567", "Si 3.203 3.202 8.852", "Si 4.804 1.601 10.159", "Mo 6.405 0.000 11.446", "Si 4.804 1.601 12.734", "Si 6.405 0.000 14.078", "Mo 7.996 -1.591 15.323", "Si 6.405 0.000 16.615", "Al 3.203 -3.203 16.644"]}}, "clean_slab_r2SCAN": {"work_function_eV": 4.6, "largest_move_from_the_crystal's_sites_ang": 0.11}, "rigid_opening_with_guests_r2SCAN": {"columns": ["opening_ang", "energy_J_per_m2", "traction_GPa"], "rows": ["0 | 0.0 | -0.16", "0.25 | 0.369 | 25.4", "0.45 | 0.961 | 32.5", "0.61 | 1.495 | 33.7", "0.65 | 1.629 | 33.7", "0.9 | 2.443 | 30.9", "1.4 | 3.706 | 19.4", "2.2 | 4.604 | 5.66", "apart | 5.003 | –"]}, "rigid_opening_clean_r2SCAN": {"columns": ["opening_ang", "energy_J_per_m2", "traction_GPa"], "rows": ["0 | 0.0 | 0.0", "0.25 | 0.401 | 27.4", "0.45 | 1.034 | 34.5", "0.58 | 1.489 | 35.4", "0.65 | 1.736 | 35.1", "0.9 | 2.577 | 31.8", "1.4 | 3.857 | 18.7", "2.2 | 4.687 | 5.09", "apart | 5.039 | –"]}, "run_times": ["r²SCAN relaxation of the crystal, in VASP (3 atoms): 440 s on 16 vCPUs (AMD EPYC).", "a search of cuts and their faces on the learned potential PET-MAD (9 atoms): 59 s on 16 vCPUs (Intel Xeon).", "r²SCAN relaxation of a slab, in VASP (9 atoms): 159 s on 16 vCPUs (Intel Xeon).", "r²SCAN trial of moments, in VASP (9 atoms): 284 s on 16 vCPUs (AMD EPYC).", "r²SCAN relaxation of a slab, from a shake, in VASP (9 atoms): 330 s on 16 vCPUs (AMD EPYC).", "a search of faces in a wider cell on the learned potential PET-MAD (36 atoms): 459 s on 16 vCPUs (AMD EPYC).", "r²SCAN relaxation of a slab, in VASP, 2 runs (36 atoms): 299 to 836 s each on 32 vCPUs (AMD EPYC, Intel Xeon).", "r²SCAN trial of moments, in VASP (36 atoms): 1,728 s on 32 vCPUs (AMD EPYC).", "r²SCAN relaxation of a slab, from a shake, in VASP (36 atoms): 1,895 s on 32 vCPUs (AMD EPYC).", "a search of a guest's sites on the learned potential PET-MAD (36 atoms): 81 s on 16 vCPUs (Intel Xeon).", "r²SCAN single point of the closed cell, in VASP, 3 runs (36 atoms): 225 to 992 s each on 32 vCPUs (AMD EPYC, Intel Xeon).", "r²SCAN single point of a slab, in VASP, 4 runs (36 atoms): 482 to 2,821 s each on 32 vCPUs (AMD EPYC, Intel Xeon).", "r²SCAN single point of a partly opened cut, in VASP, 14 runs (36 atoms): 464 to 967 s each on 32 vCPUs (AMD EPYC, Intel Xeon).", "PBEsol relaxation of the crystal, in VASP (3 atoms): 74 s on 16 vCPUs (AMD EPYC).", "PBEsol single point of the closed cell, in VASP, 2 runs (36 atoms): 348 to 382 s each on 32 vCPUs (AMD EPYC).", "PBEsol single point of a slab, in VASP, 4 runs (36 atoms): 273 to 540 s each on 32 vCPUs (AMD EPYC, Intel Xeon).", "PBEsol single point of a partly opened cut, in VASP, 2 runs (36 atoms): 287 to 374 s each on 32 vCPUs (AMD EPYC, Intel Xeon).", "RPBE relaxation of the crystal, in VASP (3 atoms): 117 s on 16 vCPUs (AMD EPYC).", "RPBE single point of the closed cell, in VASP, 2 runs (36 atoms): 337 to 505 s each on 32 vCPUs (AMD EPYC).", "RPBE single point of a slab, in VASP, 4 runs (36 atoms): 384 to 747 s each on 32 vCPUs (AMD EPYC, Intel Xeon).", "RPBE single point of a partly opened cut, in VASP, 2 runs (36 atoms): 376 to 395 s each on 32 vCPUs (Intel Xeon).", "r²SCAN+rVV10 single point of the closed cell, in VASP, 2 runs (36 atoms): 371 to 824 s each on 32 vCPUs (AMD EPYC).", "r²SCAN+rVV10 single point of a slab, in VASP, 4 runs (36 atoms): 496 to 972 s each on 32 vCPUs (AMD EPYC).", "r²SCAN+rVV10 single point of a partly opened cut, in VASP, 2 runs (36 atoms): 650 to 942 s each on 32 vCPUs (AMD EPYC, Intel Xeon).", "r²SCAN relaxation of the crystal with its guest, in VASP (36 atoms): 667 s on 32 vCPUs (AMD EPYC)."]}